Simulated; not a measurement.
{"material": "I-42d AgAlTe₂(101) on P-4m2 InGaSb₂(100) [zincblende (110)]", "family": "junctions of semiconductors and insulators", "design": {"substrate": "InGaSb2", "film": "AgAlTe2", "fit": 1}, "method": "One abrupt interface between two stoichiometric slabs in vacuum, at 0 K, with the film strained to the substrate. Indices are on the axes of each space group's standard setting. Each crystal was relaxed beforehand in r²SCAN+rVV10 in VASP. The learned potential PET-MAD ranked its faces and endings, and with D3 chose the arrangement, and but for magnetic metals and some other magnets set the film's thinning and inner displacements and each slab's far face, which DFT holds as they are. r²SCAN+rVV10 in our DFT code (PAW, 480 eV, dipole correction) relaxed up to 6 Å on each side of the interface, and the same atoms of each slab alone, for up to three pairs of endings. The values are those of the pair with the highest work of separation less the cost of its two cuts, which is the potential's less what the bare slabs gain in DFT. Band edges are those of the unstrained bulk crystals in HSE06, plus any spin–orbit shift from r²SCAN in VASP, lined up by the atoms' potentials in each slab's middle, and followed to the interface along any field there.", "check_against_measurements": {"summary": "The valence offsets were compared with published measurements on 103 pairs, whatever face was measured, and the conduction offsets on 40, many of them derived from measured gaps. They were 0.91 and 0.93 eV off (root mean square). Half of the valence offsets were within 0.38 eV, but 19 missed by over 1 eV, and the worst by 3.9 eV. Sorted afterwards, those with a face that is said to be made neutral by a partly filled plane, or with a warning of a field, did no better than predicting no change, and those with a gap of over 6 eV were about 1.2 eV off. The work and the dipole are unchecked. About a fifth of the library was added after this comparison: most of its magnets, ordered alloys and semimetals, every crystal of over 24 atoms, and those with Pr, Nd or a noble gas.", "properties": {"valence offset": {"bar": "missed, with a mean error in a change of 0.92 eV, against a bar of 0.35 and 1.76 for predicting no change", "least_change_taken_as_resolved": "0.95 eV"}, "conduction offset": {"bar": "missed, with a mean error in a change of 0.70 eV, against a bar of 0.35 and 1.42 for predicting no change", "least_change_taken_as_resolved": "0.95 eV"}}}, "known_limit": "Our DFT code often warns that a k-mesh, which is shifted off Γ, lacks the crystal's symmetry. For 107 bulk crystals with that warning, the HSE06 gaps were within 0.1 eV of VASP's. Its effect on the slabs is untested.", "warnings": ["Under this face, InGaSb₂'s ordered cell has planes with unlike shares of In and Ga, where a random alloy's are alike. So its bare levels and the values belong to this ordering and ending, and needn't be the alloy's.", "InGaSb₂ is a small ordered cell, which stands for a crystal whose mixed atoms are usually disordered. Its gap and band edges may differ from a random one's by a few tenths of an eV.", "Nothing tests how far the two crystals would react in time, or whether this interface could be grown. Other faces, endings or oxygen contents can give very different values."], "caution": "Some of these results are doubtful; see the notes after them.", "substrate": {"formula": "InGaSb2", "space_group": "P-4m2", "lattice_lengths_A": [4.445, 4.445, 6.388], "face": "(100)", "cells_in_the_ending": 1, "outer_planes_before_relaxing": "InSb, GaSb at 2.2 Å", "on_the_relaxed_bare_face": "each element's outermost atom lies at a depth of 0.0 Å for Sb, 0.7 Å for In and 2.4 Å for Ga", "hse06_gap_eV": 0.11, "r2scan_rvv10_gap_without_spin_orbit_coupling_eV": 0.06, "spin_orbit_coupling_included": true, "bare_ionisation_energy_eV": 4.44, "bare_electron_affinity_eV": 4.33}, "film": {"formula": "AgAlTe2", "space_group": "I-42d", "lattice_lengths_A": [6.338, 6.338, 12.03], "face": "(101)", "cells_in_the_ending": 1, "outer_planes_before_relaxing": "Te, Al at 0.6 Å, Te at 1.3 Å, Al at 2.0 Å", "on_the_relaxed_bare_face": "each element's outermost atom lies at a depth of 0.0 Å for Te, 1.2 Å for Al and 3.3 Å for Ag", "note": "The lattice lengths are the unstrained crystal's, and the bare levels the strained film's.", "hse06_gap_eV": 1.96, "r2scan_rvv10_gap_without_spin_orbit_coupling_eV": 1.71, "spin_orbit_coupling_included": true, "bare_ionisation_energy_eV": 5.52, "bare_electron_affinity_eV": 3.56}, "fit": "2 cells of AgAlTe₂(101) on 3 of InGaSb₂(100), with [010] along [001], in 85.2 Å² and 124 atoms; the film is strained by +0.8% and −1.9% in the plane and +0.4% along its normal", "values": {"valence_offset_eV": -0.78, "conduction_offset_eV": 1.07, "work_of_separation_J_per_m2": 0.52, "shortest_distance_across_A": 2.7, "interface_dipole_eV": 0.3, "alignment": "straddling (type I), with the lower conduction edge in InGaSb₂ and the higher valence edge in InGaSb₂"}, "standard_errors": {}, "definitions": {"valence_offset_eV": "The film's valence edge less the substrate's.", "conduction_offset_eV": "The film's conduction edge less the substrate's.", "work_of_separation_J_per_m2": "The energy to part the interface into two relaxed slabs, with the film still strained.", "shortest_distance_across_A": "The shortest distance between an atom of the substrate and one of the film.", "interface_dipole_eV": "How far joining raises the film's levels against the substrate's, from where a common vacuum level puts them."}, "search": ["the learned potential PET-MAD, with D3's dispersion, relaxed 64 placings of 4 pairs of endings, and has a work of separation of 0.49 J/m² for this one", "InGaSb₂ ends, before relaxing and in one cell of its face, in InSb, GaSb at 2.2 Å", "AgAlTe₂ ends, before relaxing and in one cell of its face, in Te, Al at 0.6 Å, Te at 1.3 Å, Al at 2.0 Å", "InGaSb₂'s indices are on its ordered cell's axes, and its (100) is the (110) face of its parent zincblende"], "other_endings": ["in the same DFT with InGaSb₂ ending in GaSb, InSb at 2.2 Å, which ranks 0.05 J/m² behind: valence offset −0.78 eV, conduction offset +1.07 eV, dipole +0.15 eV and work of separation 0.47 J/m², with a bare ionisation energy of 4.59 eV for InGaSb₂ and Al–Ga nearest across (its joined cell's furthest atom, of Te, moved 0.72 Å)", "in the same DFT with AgAlTe₂ ending in Ag, Te at 0.7 Å, Ag at 1.4 Å, Te at 2.2 Å, which ranks 0.06 J/m² behind: valence offset −0.84 eV, conduction offset +1.01 eV, dipole +0.15 eV and work of separation 0.45 J/m², with a bare ionisation energy of 5.43 eV for AgAlTe₂ and Ag–In nearest across (its joined cell's furthest atom, of Ag, moved 1.46 Å; less sure, for a rearranged joined cell and a rearranged bare slab)"], "bonding": "shortest distance across 2.70 Å (Al–In, the film's atom first); contacts within 1.17 times their covalent radii and 0.7 Å of both atoms' shortest: Al–In 1.2 per nm² at 2.70 Å, Al–Sb 1.2 per nm² at 2.71 Å, Te–Sb 1.2 per nm² at 2.84 Å, Te–In 2.3 per nm² at 2.91–3.07 Å", "structure": {"cell_A": [[0.0, 6.388, 0.0], [-13.334, 0.0, 0.0], [0.0, 0.0, 57.6]], "symbols": "Ga Sb In Sb Ga Sb In Sb Ga Sb In Sb Ga Sb In Sb Ga Sb In Sb Ga Sb In Sb Ga Sb In Sb Ga Sb In Sb Ga Sb In Sb Ga Sb In Sb Ga Sb In Sb Ga Sb In Sb Ga Sb In Sb Ga Sb In Sb Ga Sb In Sb Ag Te Ag Te Al Te Al Te Ag Te Ag Te Al Te Al Te Ag Te Ag Te Al Te Al Te Ag Te Ag Te Al Te Al Te Ag Te Ag Te Al Te Al Te Ag Te Ag Te Al Te Al Te Ag Te Ag Te Al Te Al Te Ag Te Ag Te Al Te Al Te", "substrate_atoms": 60, "positions_from_the_learned_potential_A": [[-6.67, 2.76, 7.82], [-8.89, 1.56, 6.96], [-8.89, 0.08, 9.39], [-6.67, 4.74, 9.55], [-6.67, 3.19, 11.72], [-8.89, 1.71, 11.72], [-8.89, 0.0, 13.94], [-6.67, 4.68, 13.94], [-6.67, 3.19, 16.16], [-8.89, 1.71, 16.16], [-8.89, 0.0, 18.39], [-6.67, 4.68, 18.39], [-6.67, 3.19, 20.61], [-8.89, 1.71, 20.61], [-8.85, 0.01, 22.83], [-6.64, 4.67, 22.83], [-6.75, 3.21, 25.06], [-8.89, 1.64, 25.1], [-9.31, 0.24, 27.57], [-6.94, 4.95, 27.14], [-2.23, 2.76, 7.82], [-4.45, 1.56, 6.96], [-4.44, 0.08, 9.39], [-2.22, 4.74, 9.55], [-2.22, 3.19, 11.72], [-4.44, 1.71, 11.72], [-4.44, 0.0, 13.94], [-2.22, 4.68, 13.94], [-2.22, 3.19, 16.16], [-4.44, 1.71, 16.16], [-4.44, 0.0, 18.39], [-2.22, 4.68, 18.39], [-2.22, 3.19, 20.61], [-4.44, 1.71, 20.61], [-4.46, 0.07, 22.91], [-2.26, 4.7, 22.85], [-2.21, 3.12, 25.03], [-4.49, 1.75, 25.21], [-4.43, 6.23, 27.3], [-2.19, 4.59, 27.27], [-11.11, 2.76, 7.82], [-0.0, 1.56, 6.96], [-13.33, 0.08, 9.39], [-11.11, 4.74, 9.55], [-11.11, 3.19, 11.72], [0.0, 1.71, 11.72], [0.0, 0.0, 13.94], [-11.11, 4.68, 13.94], [-11.11, 3.19, 16.16], [0.0, 1.71, 16.16], [0.0, 0.0, 18.39], [-11.11, 4.68, 18.39], [-11.11, 3.19, 20.61], [0.0, 1.71, 20.61], [-0.03, 0.02, 22.84], [-11.1, 4.75, 22.71], [-10.94, 3.33, 24.91], [-13.23, 1.84, 24.97], [-13.22, 6.15, 26.8], [-11.08, 4.47, 27.22], [-2.34, 2.21, 49.83], [-0.86, 4.2, 50.64], [-12.84, 2.34, 49.18], [-3.6, 0.2, 48.68], [-1.46, 5.06, 48.28], [-12.8, 0.2, 47.47], [-4.05, 1.95, 46.76], [-2.07, 3.55, 46.2], [-13.3, 1.94, 45.36], [-4.61, 0.5, 44.66], [-2.6, 5.11, 43.95], [-0.52, 0.37, 43.14], [-11.9, 5.13, 42.55], [-3.2, 3.41, 41.84], [-1.16, 1.94, 41.14], [-12.52, 3.55, 40.55], [-3.74, 5.13, 39.73], [-1.71, 0.5, 39.03], [-13.04, 5.11, 38.32], [-4.29, 3.56, 37.51], [-2.34, 1.93, 36.92], [-0.31, 3.41, 36.21], [-11.59, 1.94, 35.51], [-2.95, 0.35, 34.92], [-0.86, 5.12, 34.09], [-12.13, 0.48, 33.45], [-3.56, 1.79, 32.6], [-1.45, 3.5, 31.93], [-12.63, 2.1, 31.45], [-4.06, 0.18, 30.32], [-1.84, 5.1, 29.9], [-13.14, 0.31, 29.65], [-9.01, 5.4, 49.83], [-7.52, 1.01, 50.64], [-6.18, 5.53, 49.18], [-10.26, 3.4, 48.68], [-8.13, 1.86, 48.28], [-6.13, 3.39, 47.47], [-10.72, 5.14, 46.76], [-8.74, 0.36, 46.2], [-6.64, 5.13, 45.36], [-11.28, 3.7, 44.66], [-9.27, 1.91, 43.95], [-7.19, 3.56, 43.14], [-5.23, 1.93, 42.55], [-9.87, 0.21, 41.84], [-7.82, 5.13, 41.14], [-5.85, 0.35, 40.55], [-10.41, 1.94, 39.73], [-8.38, 3.7, 39.03], [-6.37, 1.91, 38.32], [-10.96, 0.37, 37.51], [-9.01, 5.13, 36.92], [-6.98, 0.21, 36.21], [-4.93, 5.13, 35.51], [-9.62, 3.55, 34.92], [-7.5, 1.94, 34.11], [-5.47, 3.7, 33.36], [-10.04, 5.17, 32.73], [-7.96, 0.38, 31.83], [-6.07, 5.09, 31.22], [-10.64, 3.5, 30.62], [-8.85, 1.78, 29.77], [-6.54, 3.22, 29.34]], "relaxed_positions_A": [[-6.67, 2.76, 7.82], [-8.89, 1.56, 6.96], [-8.89, 0.08, 9.39], [-6.67, 4.74, 9.55], [-6.67, 3.19, 11.72], [-8.89, 1.71, 11.72], [-8.89, 0.0, 13.94], [-6.67, 4.68, 13.94], [-6.67, 3.19, 16.16], [-8.89, 1.71, 16.16], [-8.89, 0.0, 18.39], [-6.67, 4.68, 18.39], [-6.67, 3.19, 20.61], [-8.89, 1.71, 20.61], [-8.85, 0.02, 22.84], [-6.65, 4.67, 22.83], [-6.75, 3.22, 25.07], [-8.9, 1.64, 25.12], [-9.35, 0.24, 27.59], [-6.95, 4.97, 27.14], [-2.23, 2.76, 7.82], [-4.45, 1.56, 6.96], [-4.44, 0.08, 9.39], [-2.22, 4.74, 9.55], [-2.22, 3.19, 11.72], [-4.44, 1.71, 11.72], [-4.44, 0.0, 13.94], [-2.22, 4.68, 13.94], [-2.22, 3.19, 16.16], [-4.44, 1.71, 16.16], [-4.44, 0.0, 18.39], [-2.22, 4.68, 18.39], [-2.22, 3.19, 20.61], [-4.44, 1.71, 20.61], [-4.47, 0.05, 22.91], [-2.25, 4.69, 22.86], [-2.21, 3.11, 25.02], [-4.49, 1.75, 25.21], [-4.43, 6.23, 27.28], [-2.17, 4.59, 27.26], [-11.11, 2.76, 7.82], [-0.0, 1.56, 6.96], [-13.33, 0.08, 9.39], [-11.11, 4.74, 9.55], [-11.11, 3.19, 11.72], [0.0, 1.71, 11.72], [0.0, 0.0, 13.94], [-11.11, 4.68, 13.94], [-11.11, 3.19, 16.16], [0.0, 1.71, 16.16], [0.0, 0.0, 18.39], [-11.11, 4.68, 18.39], [-11.11, 3.19, 20.61], [0.0, 1.71, 20.61], [-0.02, 0.02, 22.84], [-11.1, 4.75, 22.71], [-10.94, 3.35, 24.9], [-13.22, 1.84, 24.98], [-13.2, 6.17, 26.8], [-11.1, 4.43, 27.24], [-2.35, 2.21, 49.85], [-0.86, 4.2, 50.66], [-12.85, 2.34, 49.2], [-3.6, 0.2, 48.7], [-1.47, 5.05, 48.3], [-12.8, 0.2, 47.49], [-4.05, 1.94, 46.78], [-2.08, 3.55, 46.22], [-13.31, 1.94, 45.38], [-4.62, 0.5, 44.68], [-2.61, 5.1, 43.97], [-0.53, 0.36, 43.16], [-11.91, 5.12, 42.57], [-3.21, 3.4, 41.86], [-1.16, 1.94, 41.16], [-12.52, 3.54, 40.57], [-3.75, 5.13, 39.75], [-1.72, 0.5, 39.05], [-13.05, 5.1, 38.34], [-4.3, 3.56, 37.53], [-2.34, 1.93, 36.94], [-0.31, 3.4, 36.23], [-11.6, 1.94, 35.53], [-2.96, 0.35, 34.94], [-0.87, 5.11, 34.1], [-12.16, 0.46, 33.48], [-3.57, 1.76, 32.61], [-1.47, 3.49, 31.94], [-12.64, 2.09, 31.47], [-4.04, 0.17, 30.31], [-1.83, 5.09, 29.91], [-13.11, 0.28, 29.67], [-9.02, 5.4, 49.85], [-7.53, 1.01, 50.66], [-6.18, 5.53, 49.2], [-10.27, 3.4, 48.7], [-8.13, 1.86, 48.3], [-6.14, 3.39, 47.49], [-10.72, 5.14, 46.78], [-8.75, 0.35, 46.22], [-6.64, 5.13, 45.38], [-11.28, 3.69, 44.68], [-9.28, 1.91, 43.97], [-7.2, 3.56, 43.16], [-5.24, 1.93, 42.57], [-9.88, 0.21, 41.86], [-7.83, 5.13, 41.16], [-5.86, 0.35, 40.57], [-10.41, 1.94, 39.75], [-8.39, 3.69, 39.05], [-6.38, 1.91, 38.34], [-10.97, 0.36, 37.53], [-9.01, 5.12, 36.94], [-6.98, 0.21, 36.23], [-4.93, 5.13, 35.53], [-9.63, 3.54, 34.94], [-7.51, 1.94, 34.11], [-5.47, 3.69, 33.37], [-10.03, 5.21, 32.77], [-7.95, 0.37, 31.84], [-6.06, 5.08, 31.21], [-10.62, 3.46, 30.72], [-8.87, 1.76, 29.77], [-6.55, 3.21, 29.33]], "largest_force_eV_per_A": 0.047}, "notes_on_the_results": {"warnings": ["r²SCAN inverts InGaSb₂'s bands, at least with spin–orbit coupling, so its shifts are those of its p and s levels at Γ, which were told apart once beforehand. Its edges are less sure for that."]}, "run_times": ["structure search with the learned potential PET-MAD and D3 (124 atoms): 217 s on 16 vCPUs (AMD EPYC).", "r²SCAN+rVV10 potentials and edges of a bulk crystal in our DFT code, 2 runs (4 to 8 atoms): 4 to 5 s each on 16 vCPUs (AMD EPYC).", "HSE06 band edges of a bulk crystal in our DFT code, 2 runs (4 to 8 atoms): 6 to 17 s each on 16 vCPUs (AMD EPYC).", "r²SCAN+rVV10 relaxation of a slab in our DFT code, 7 runs (60 to 124 atoms): 40 to 1,147 s each on 16 vCPUs (AMD EPYC, Intel Xeon).", "r²SCAN+rVV10 single point of a slab in our DFT code, 7 runs (60 to 124 atoms): 47 to 297 s each on 16 vCPUs (Intel Xeon)."]}